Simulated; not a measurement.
{"subject": "Segregation of Ca to the Σ7 (321)[-111] symmetric tilt boundary of Mo (bcc)", "series": ["Guests at the Σ7 (321)[-111] symmetric tilt boundary of Mo (bcc), in which the guest changes", "Ca at the grain boundaries of Mo (bcc), in which the boundary changes", "Ca at the Σ7 (321)[-111] symmetric tilt boundary of bcc metals, in which the host changes"], "method": "Plane-wave PAW r²SCAN, at a cutoff of 450 eV, with no spin–orbit coupling, zero-point energy or entropy. The periodic cell has 150 sites and one guest for every 0.93 nm² of the boundary, 9.3 Å from its images. Its size is fixed, and its second boundary, whose atoms are held, is 12.9 Å away. The learned potential PET-MAD proposed forms at the boundary from 24 starts. r²SCAN relaxed 7 of those forms, mostly the likeliest to be lowest. The perfect crystal, in a cell of 128 sites, was searched likewise. The starts had the guest both on sites and in holes, and an atom that it replaces goes to the perfect crystal. A guest beside a vacancy wasn't tried, and a large one may lie lower there. Relaxations ran to 0.015 eV/Å, looser than the program's default, on 4 k-points with a Gaussian smearing of 0.25 eV. Each energy is a single point on 26 k-points, at a smearing of 0.15 eV, with a search for lower electronic states, extrapolated to no smearing. In those the program solves a few k-points and interpolates to the rest, which isn't its default, and the search's trials take a coarser mesh. The other cells' meshes are about as dense. The other methods are such single points on r²SCAN's lowest structures, scaled to their own volume of Mo: PBEsol (300 eV, lengths × 0.9932) and RPBE (300 eV, lengths × 1.008). Neighbours are an element's atoms up to 1.25 times as far as its nearest. A segregation energy is a form's energy less that of the guest's lowest form in the perfect crystal, so a negative one means that the boundary binds it. Whether the guest would dissolve or precipitate isn't tested.", "known_errors": "In our tests on 14 cases in metals, twice the area moved the lowest segregation energy by 0.04 eV on average (6% of the mean size, and at most 0.20 eV), and the change in the work of separation by 0.05 eV on average (5% of the mean size, and at most 0.39 eV). Harder searches on other potentials found a form over 0.05 eV lower, in the bulk or at the boundary, in none of 40 random cases, and on the faces in 1 of 40.", "lab_check": "This sort missed its lab check, of segregation energies in metals. Differences between guests' enthalpies in one metal were off by 0.43 eV, or 139% of their measured size. The median of three of our higher-energy boundaries stood for a polycrystal. Ours is the lowest site's energy at 0 K, while a measurement is made hot, and averages over many sites.", "clean_boundary": {"method": "r²SCAN", "crystal": "bcc", "sigma": 7, "disorientation_deg": 38.21, "energy_J_m2": 1.988, "excess_volume_A": 0.24, "work_of_separation_J_m2": 4.53, "roomiest_hole_radius_A": 2.08, "roomiest_hole_radius_in_the_bulk_A": 1.76, "repeat_in_coincidence_cells": 1, "found_by": "A search of 2,444 trials on interatomic potentials, ranked by the learned PET-MAD, varied the grains' slide, the boundary's number of atoms and its repeat, at the crystal's composition. r²SCAN relaxed the lowest candidates, and this is the lowest of those that ended soundly, or the simplest that ties with it."}, "in_the_perfect_crystal": [{"form": "in place of Mo", "r²SCAN": {"site_without_the_guest": {"neighbours": "14 Mo at a mean 2.91 Å", "Voronoi_volume_A3": 15.6}, "guest_to_neighbours_A": {"Mo": [2.81, 2.81, 2.81, 2.81, 2.81, 2.81, 2.81, 2.81, 3.17, 3.17, 3.17, 3.17, 3.17, 3.17]}, "guest_Voronoi_volume_A3": 16.8, "largest_move_of_the_host_A": 0.08, "guest_Bader_charge_e": 1.05}}], "at_the_boundary": [{"form": "in place of Mo, 0.9 Å from the plane (the roomiest site)", "such_places_per_nm2": 5.38, "r²SCAN": {"site_without_the_guest": {"neighbours": "12 Mo at a mean 2.96 Å", "Voronoi_volume_A3": 18.0}, "guest_off_that_site_A": 0.36, "guest_to_neighbours_A": {"Mo": [2.84, 2.9, 2.91, 2.96, 3.01, 3.12, 3.14, 3.21, 3.21, 3.22, 3.31, 3.33, 3.49]}, "guest_Voronoi_volume_A3": 20.4, "largest_move_of_the_host_A": 0.31, "guest_Bader_charge_e": 1.18, "segregation_energy_eV": -1.78}}, {"form": "in place of Mo, 2.3 Å from the plane", "such_places_per_nm2": 5.38, "r²SCAN": {"site_without_the_guest": {"neighbours": "12 Mo at a mean 2.91 Å", "Voronoi_volume_A3": 17.1}, "guest_off_that_site_A": 0.37, "guest_to_neighbours_A": {"Mo": [2.73, 2.78, 2.86, 2.88, 2.97, 3.02, 3.07, 3.13, 3.16, 3.24, 3.29]}, "guest_Voronoi_volume_A3": 19.3, "largest_move_of_the_host_A": 0.28, "guest_Bader_charge_e": 1.13, "segregation_energy_eV": -1.0}}, {"form": "in place of Mo, 0.8 Å from the plane", "such_places_per_nm2": 5.38, "r²SCAN": {"site_without_the_guest": {"neighbours": "13 Mo at a mean 2.92 Å", "Voronoi_volume_A3": 16.4}, "guest_to_neighbours_A": {"Mo": [2.82, 2.85, 2.86, 2.92, 2.92, 2.94, 2.96, 2.96, 3.16, 3.19, 3.21, 3.24, 3.4]}, "guest_Voronoi_volume_A3": 18.9, "largest_move_of_the_host_A": 0.3, "guest_Bader_charge_e": 1.11, "segregation_energy_eV": -0.76}}, {"form": "in place of Mo, 2.0 Å from the plane", "such_places_per_nm2": 5.38, "r²SCAN": {"site_without_the_guest": {"neighbours": "13 Mo at a mean 2.88 Å", "Voronoi_volume_A3": 15.7}, "guest_off_that_site_A": 0.43, "guest_to_neighbours_A": {"Mo": [2.73, 2.82, 2.83, 2.91, 2.91, 2.99, 3.03, 3.07, 3.08, 3.11, 3.21, 3.28]}, "guest_Voronoi_volume_A3": 18.8, "largest_move_of_the_host_A": 0.85, "guest_Bader_charge_e": 1.1, "segregation_energy_eV": -0.38}}, {"form": "in place of Mo, 3.6 Å from the plane", "such_places_per_nm2": 5.38, "r²SCAN": {"site_without_the_guest": {"neighbours": "14 Mo at a mean 2.92 Å", "Voronoi_volume_A3": 15.8}, "guest_to_neighbours_A": {"Mo": [2.68, 2.71, 2.83, 2.85, 2.93, 2.93, 3.02, 3.03, 3.04, 3.23, 3.27, 3.28]}, "guest_Voronoi_volume_A3": 18.1, "largest_move_of_the_host_A": 0.65, "guest_Bader_charge_e": 1.08, "segregation_energy_eV": -0.22}}, {"form": "in place of Mo, 1.8 Å from the plane", "such_places_per_nm2": 5.38, "r²SCAN": {"site_without_the_guest": {"neighbours": "11 Mo at a mean 2.80 Å", "Voronoi_volume_A3": 15.7}, "guest_to_neighbours_A": {"Mo": [2.53, 2.72, 2.79, 2.83, 2.84, 2.93, 2.96, 2.99, 3.01, 3.16]}, "guest_Voronoi_volume_A3": 17.6, "largest_move_of_the_host_A": 0.25, "guest_Bader_charge_e": 1.02, "segregation_energy_eV": -0.1}}, {"form": "in place of Mo, 0.5 Å from the plane (the tightest site)", "such_places_per_nm2": 5.38, "r²SCAN": {"site_without_the_guest": {"neighbours": "11 Mo at a mean 2.80 Å", "Voronoi_volume_A3": 15.5}, "guest_off_that_site_A": 0.31, "guest_to_neighbours_A": {"Mo": [2.54, 2.74, 2.77, 2.84, 2.85, 2.89, 2.93, 3.02, 3.07, 3.12]}, "guest_Voronoi_volume_A3": 17.7, "largest_move_of_the_host_A": 0.28, "guest_Bader_charge_e": 1.02, "segregation_energy_eV": -0.05}}], "lowest_form": {"segregation_energy_eV": {"r²SCAN": -1.78, "PBEsol": -1.61, "RPBE": -1.71}, "agreement": "The methods agree on the sign. In r²SCAN, PBEsol and RPBE the boundary binds the guest. They span 0.17 eV, or 10% of the largest."}, "cohesion": {"method": "The cell is parted at the weakest cut that was found for the clean boundary (others may be as weak) by 13 Å of vacuum, with a dipole correction, and relaxed. The change in the work of separation is the guest's energy on the faces less that in its lowest form at the boundary (Rice and Wang's measure), so a positive one strengthens it and a negative one embrittles it. This is ideal brittle parting, with no plasticity, and it matters only as far as the guest gathers there. r²SCAN relaxed 4 of the potential's forms on the faces.", "lab_check": "This sort passed its lab check, of the sign of a guest's effect on cohesion in metals. Most of those measurements are loose, and the size of the change is unchecked.", "with_the_guest_in_its_lowest_form_on_or_just_under_either_face": {"form": "added, 1.5 Å beyond the outermost plane of a face", "r²SCAN": {"guest_to_neighbours_A": {"Mo": [3.02, 3.14, 3.18, 3.41, 3.49, 3.56]}, "largest_move_of_the_host_A": 0.07, "guest_Bader_charge_e": 1.29, "change_in_work_function_eV": -0.91, "segregation_energy_eV": -4.47}, "change_in_work_of_separation_eV_per_guest": {"r²SCAN": -2.69, "PBEsol": -2.71, "RPBE": -2.48}, "at_this_coverage": {"r²SCAN": {"J_m2": -0.46, "percent_of_the_clean_work": -10.2}}, "agreement": "The methods agree on the sign. In r²SCAN, PBEsol and RPBE it lowers the work of separation of the boundary. They span 0.23 eV, or 8% of the largest."}, "with_the_guest_left_where_that_cut_finds_it": {"form": "in place of Mo, 0.5 Å beyond the outermost plane of a face", "r²SCAN": {"site_without_the_guest": {"neighbours": "10 Mo at a mean 2.85 Å"}, "guest_off_that_site_A": 1.31, "guest_to_neighbours_A": {"Mo": [3.05, 3.14, 3.17, 3.17, 3.31, 3.4, 3.71, 3.77]}, "largest_move_of_the_host_A": 0.16, "guest_Bader_charge_e": 1.3, "change_in_work_function_eV": -0.41, "segregation_energy_eV": -3.32}, "change_in_work_of_separation_eV_per_guest": {"r²SCAN": -1.54, "PBEsol": -1.58, "RPBE": -1.47}, "at_this_coverage": {"r²SCAN": {"J_m2": -0.27, "percent_of_the_clean_work": -5.9}}, "agreement": "The methods agree on the sign. In r²SCAN, PBEsol and RPBE it lowers the work of this parting, which isn't the easiest. They span 0.11 eV, or 7% of the largest."}}, "structure": {"about": "The lowest form at the boundary, relaxed in r²SCAN, in Å, from the guest outwards. The boundary is normal to z.", "cell": [[7.276, 6.806, 0.0], [-6.367, 6.806, 0.0], [0.0, 0.0, 25.746]], "atoms": "Ca 0.00 0.00 0.00; Mo -0.93 2.68 -0.04; Mo 0.94 -2.31 -1.49; Mo -2.90 -0.07 0.27; Mo 2.95 -0.08 0.29; Mo 0.94 -2.46 1.46; Mo 1.81 2.54 -0.05; Mo 0.93 1.91 2.31; Mo -0.91 -0.27 -3.06; Mo -0.91 -0.50 3.04; Mo -1.82 -2.23 -1.45; Mo -1.80 -2.38 1.42; Mo 0.88 2.15 -2.39; Mo -1.80 1.91 2.30; Mo 1.81 -0.27 -3.04; Mo 1.82 -0.50 3.04; Mo -1.83 2.14 -2.36; Mo -0.03 -4.37 -0.06; Mo -3.65 2.45 -0.06; Mo 3.64 -2.16 -1.40; Mo 3.64 -2.39 1.46; Mo 0.03 4.45 1.47; Mo 3.66 1.89 2.29; Mo -3.64 -0.26 -3.01; Mo -3.63 -0.49 3.03; Mo 0.00 -2.66 -3.96; Mo 3.60 2.13 -2.38; Mo 0.03 4.66 -1.41; Mo 0.03 -2.94 3.93; Mo 0.02 1.42 4.77; Mo -0.01 1.71 -4.80; Mo -2.75 -4.31 -0.06; Mo -4.52 -2.18 -1.41; Mo -4.53 -2.40 1.46; Mo -0.96 -4.69 -2.39; Mo -5.41 -0.09 0.31; Mo -4.54 1.91 2.29; Mo 4.54 -0.26 -3.01; Mo 5.46 -0.07 0.26; Mo -2.74 -2.66 -3.95; Mo -0.90 -4.92 2.29; Mo 4.55 -0.49 3.05; Mo 2.74 -2.66 -3.97; Mo 1.79 -4.65 -2.38; Mo -0.89 3.88 3.94; Mo -2.71 -2.94 3.92; Mo 2.76 -2.94 3.95; Mo -2.71 1.43 4.76; Mo 2.76 1.42 4.77; Mo 0.91 -0.71 -5.61; Mo 0.93 -1.00 5.58; Mo -2.73 1.71 -4.80; Mo 2.72 1.70 -4.80; Mo -0.92 4.16 -3.94; Mo 1.84 3.86 3.93; Mo -1.83 -0.71 -5.59; Mo -1.80 -1.00 5.57; Mo 1.81 4.16 -3.94; Mo 3.63 -0.71 -5.61; Mo 3.65 -1.00 5.59; Mo -6.36 -0.24 -3.01; Mo -6.36 -0.48 3.04; Mo 0.90 -5.10 -4.80; Mo -0.92 -3.13 -6.46; Mo -1.83 -5.11 -4.81; Mo 0.93 -5.38 4.77; Mo -4.56 -0.71 -5.60; Mo -4.53 -1.00 5.59; Mo 0.93 3.35 6.44; Mo -0.89 -3.45 6.43; Mo 5.48 1.42 4.77; Mo 1.81 -3.13 -6.46; Mo -0.89 0.92 7.30; Mo -0.92 1.24 -7.31; Mo 0.90 3.68 -6.46; Mo -1.80 3.35 6.45; Mo 1.84 -3.45 6.44; Mo 1.84 0.92 7.31; Mo 1.81 1.24 -7.31; Mo -1.83 3.67 -6.46; Mo -3.65 -3.13 -6.46; Mo 0.02 5.80 5.59; Mo 3.66 3.36 6.44; Mo -3.62 0.91 7.30; Mo -0.02 -1.17 -8.13; Mo 0.01 -1.49 8.09; Mo -3.64 1.24 -7.31; Mo -0.01 6.10 -5.60; Mo 2.71 -1.18 -8.14; Mo -2.72 -1.49 8.09; Mo -2.75 -1.17 -8.14; Mo 4.57 0.92 7.31; Mo 2.74 -1.49 8.09; Mo 4.54 1.24 -7.32; Mo -0.01 -5.57 -7.31; Mo 0.02 -5.89 7.31; Mo 0.01 2.83 8.95; Mo -0.02 3.19 -8.97; Mo 0.89 -3.61 -8.97; Mo -0.90 5.31 8.09; Mo -2.72 2.83 8.95; Mo 2.74 2.83 8.95; Mo 0.92 -3.97 8.94; Mo -1.84 -3.61 -8.96; Mo 1.83 5.31 8.09; Mo 5.44 -1.17 -8.13; Mo -5.48 -1.17 -8.13; Mo 2.71 3.19 -8.96; Mo -2.75 3.19 -8.97; Mo 0.91 0.77 -9.87; Mo -1.81 -3.97 8.95; Mo 0.91 0.45 9.92; Mo -1.82 0.77 -9.87; Mo -1.82 0.45 9.92; Mo 3.64 0.77 -9.87; Mo 3.64 0.45 9.92; Mo -0.87 -1.97 10.47; Mo -0.92 -1.62 -10.60; Mo 1.86 -1.97 10.47; Mo 1.81 -1.62 -10.60; Mo -4.55 0.77 -9.87; Mo -4.55 0.45 9.92; Mo -3.60 -1.97 10.47; Mo -3.65 -1.62 -10.60; Mo 0.95 4.83 10.47; Mo 4.59 -1.97 10.47; Mo -0.91 -6.04 -9.87; Mo 4.54 -1.62 -10.60; Mo 6.37 0.45 9.92; Mo -0.94 2.41 11.51; Mo -0.91 2.70 -11.46; Mo 0.90 5.19 -10.60; Mo 1.79 2.41 11.51; Mo 1.81 2.70 -11.46; Mo -0.01 -4.10 -11.46; Mo -3.67 2.41 11.51; Mo -0.03 -4.39 11.51; Mo -3.64 2.70 -11.46; Mo -2.74 -4.10 -11.46; Mo -0.04 0.39 -12.55; Mo 4.52 2.41 11.51; Mo 2.69 0.39 -12.55; Mo -2.77 0.39 -12.55; Mo 0.93 -2.13 12.79; Mo -1.80 -2.13 12.79; Mo 3.66 -2.13 12.79; Mo 0.02 4.68 12.79; Mo 5.41 0.39 -12.55; Mo -5.50 0.39 -12.55; Mo -4.53 -2.13 12.79"}, "run_times": ["relaxations with the learned potential PET-MAD, which propose the guest's sites, 3 runs (128 to 150 atoms): 87 to 159 s each on 16 vCPUs (AMD EPYC).", "r²SCAN relaxation, 15 runs (128 to 150 atoms): 177 to 1,278 s each on 8 vCPUs (AMD EPYC, AMD EPYC 9755, Intel Xeon).", "r²SCAN single point, with a search for lower electronic states, in the DFT code, 2 runs (128 atoms): 340 to 735 s each on 16 vCPUs (AMD EPYC, Intel Xeon).", "PBEsol stresses of the perfect crystal, for its lattice, in the DFT code (1 atoms): 5 s on 16 vCPUs (AMD EPYC).", "PBEsol single point, with a search for lower electronic states, in the DFT code, 2 runs (128 atoms): 144 to 196 s each on 16 vCPUs (AMD EPYC).", "RPBE stresses of the perfect crystal, for its lattice, in the DFT code (1 atoms): 4 s on 16 vCPUs (AMD EPYC).", "RPBE single point, with a search for lower electronic states, in the DFT code, 2 runs (128 atoms): 100 to 283 s each on 16 vCPUs (AMD EPYC, Intel Xeon).", "r²SCAN single point, with a search for lower electronic states, in the DFT code, 2 runs (150 atoms): 36 to 58 s each on one H200.", "r²SCAN single point, with a search for lower electronic states, in the DFT code, 9 runs (150 to 151 atoms): 42 to 105 s each on one H100.", "PBEsol single point, with a search for lower electronic states, in the DFT code, 3 runs (150 to 151 atoms): 28 to 32 s each on one H100.", "PBEsol single point, with a search for lower electronic states, in the DFT code, 2 runs (150 atoms): 22 to 25 s each on one H200.", "RPBE single point, with a search for lower electronic states, in the DFT code, 3 runs (150 to 151 atoms): 25 to 50 s each on one H100.", "RPBE single point, with a search for lower electronic states, in the DFT code, 2 runs (150 atoms): 26 to 27 s each on one H200.", "r²SCAN relaxation (150 atoms): 15 s on one H200.", "r²SCAN relaxation, 5 runs (150 to 151 atoms): 21 to 27 s each on one H100."]}